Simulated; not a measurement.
{"formula": "Sr3In2O5F2", "space_group": "I4/mmm", "property": "elastic stiffness", "method": {"name": "r²SCAN, from the stresses under strains of about 1% with the atoms relaxed, at 0 K", "program": "dft", "known_error": "In our tests of r²SCAN on semiconductors and insulators without moments, the bulk modulus was typically 6% from the measured one (167 crystals), and the shear modulus 4%, mostly too high (57)."}, "notes": ["The constants are the independent ones, in Voigt's notation, with x along a and y in the plane of a and b.", "The first three moduli are a polycrystal's, as Hill's means of Reuss's and Voigt's bounds, and they give the sound speeds and the Debye temperature. The hydrostatic bulk modulus is a single crystal's, in the limit of zero pressure. The minimum conductivity is Cahill's estimate of what vibrations alone would carry in the same solid fully disordered, at high temperature, and isn't the crystal's.", "An elastically stable crystal can still have unstable vibrations.", "The remaining notes are on the crystal's structure and ground state.", "The gap of an oxide of Zn, Cd, In or tetravalent Sn in r²SCAN is often half the real one."], "structure": {"cell": {"a": 4.146, "c": 21.569}, "sites": [["Sr", "2a", 0, 0, 0], ["Sr", "4e", 0, 0, 0.1762], ["In", "4e", 0, 0, 0.4036], ["O", "2b", 0, 0, 0.5], ["O", "8g", 0, 0.5, 0.1089], ["F", "4e", 0, 0, 0.2893]], "relaxed_in": "r²SCAN", "starting_structure": "a guess, made by putting other elements into a known structure and scaling its cell"}, "values": {"bulk_modulus_GPa": 110, "shear_modulus_GPa": 35.5, "young_modulus_GPa": 96.3, "poisson_ratio": 0.35, "elastically_stable": true, "elastic_constants_GPa": {"C11": 162, "C12": 111, "C13": 73.1, "C33": 160, "C44": 27.4, "C66": 57.6}, "density_g_per_cm3": 5.47, "hydrostatic_bulk_modulus_GPa": 110, "bulk_modulus_bounds_GPa": [110, 111], "shear_modulus_bounds_GPa": [33.4, 37.6], "universal_anisotropy_index": 0.63, "bulk_over_shear_modulus": 3.11, "young_moduli_along_x_y_z_GPa": [81.8, 81.8, 121], "linear_compressibilities_along_x_y_z_per_TPa": [2.64, 2.64, 3.83], "longitudinal_sound_speed_km_per_s": 5.37, "transverse_sound_speed_km_per_s": 2.55, "mean_sound_speed_km_per_s": 2.87, "debye_temperature_K": 343, "minimum_lattice_thermal_conductivity_W_per_m_K": 0.94}, "ground_state": {"method": "r²SCAN", "program": "dft", "energy_above_hull_meV_per_atom": 108, "magnetic_order": "none"}, "run_times": {"this_property": ["r²SCAN relaxation in a fixed cell for the elastic constants, 2 runs (12 atoms, 100 k-points, 6 steps): 12 to 15 s each on 16 vCPUs (AMD EPYC).", "r²SCAN relaxation in a fixed cell for the elastic constants, 3 runs (12 atoms, 100 k-points): from 8 s (1 step) to 21 s (5 steps) on 4 vCPUs (AMD EPYC), summing to 41 s.", "Together these used 9.9 vCPU-minutes."]}}